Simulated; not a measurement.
{"subject": "Diffusion of B in place of Si, with one Si vacancy, along the (103)[010] symmetric tilt boundary of MoSi2 (C11b)", "series": ["Vacancies, alone or with a guest, diffusing along the (103)[010] symmetric tilt boundary of MoSi2 (C11b), in which the moving element changes", "Diffusion of B in place of Si, with one Si vacancy, along grain boundaries of MoSi2 (C11b), in which the boundary changes"], "method": "Plane-wave PAW r²SCAN, at a cutoff of 450 eV, with no spin–orbit coupling, zero-point energy, tunnelling or entropy. The periodic cell has 180 sites and one defect, 10.1 Å from its images. Its size is fixed, as are the atoms at its second boundary, 12.1 Å away. The perfect crystal's cell has 81 sites, and meshes that are about as dense. The perfect crystal's lowest form was also relaxed in r²SCAN in a cell of 432 sites. That changes its lowest energy by -0.71 eV in r²SCAN, -0.61 eV in PBEsol and -0.59 eV in RPBE, and the segregation energies count from there. The perfect crystal's barriers are still the smaller cell's. A learned potential proposed the defect's forms and the hops between them, some of several atoms at once, within about 4.5 Å of the boundary. An optimiser of ours then relaxed on r²SCAN's forces the forms that might be lowest, and the forms and saddles of the lowest routes, aiming at 0.03 eV/Å, on 4 k-points and with a Gaussian smearing of 0.25 eV. Those runs had no spin. It passed by those of the host's hops that the potential, corrected by the case's DFT results, put about 0.3 eV or more under their route's top. For some lesser hop it found only a path that stays under the route's top, and no saddle. Hops in which atoms pass from site to site in a ring round the cell, or that take an antisite about half its width from the rest of the defect, were left out. Each relaxed hop was traced from end to end, in steps that move no atom by more than about 1 Å, so a short one may have no points but its ends and its top. No frequencies were calculated. Each energy is a single point on 24 k-points, with a search for lower electronic states, extrapolated from a smearing of 0.15 eV. There the program solves a few k-points and interpolates to the rest, and the search's trials take a coarser mesh. The other methods are such single points on r²SCAN's deciding structures, on 24 k-points, scaled to their own volume of MoSi2: PBEsol (300 eV, lengths × 0.9978) and RPBE (300 eV, lengths × 1.0101). Lengths, charges and moments are r²SCAN's. A route is a chain of hops that carries B on without end, at least partly along the named direction, and its migration barrier is its highest point over that defect's lowest form. A guest and its vacancy or extra atom travel together, within about half the cell's width, so routes on which they part are left out. Of the host's atoms only Si was sent from site to site, so forms and routes with antisites weren't sought, though any that turned up count. They could raise or lower the barrier. Each migration barrier counts from the lowest state in its own cell, so where the boundary binds the mover it can have a higher one than the crystal and still carry more.", "known_errors": "In random cases without a gap, a second search, twice as hard and on another potential, changed the easiest direction's value by 0.03 eV on average (2% of the mean value), and by over 0.1 eV in 4 of 32, and the other direction's by 0.02 eV on average (1% of the mean value), and by over 0.1 eV in 3 of 32. In tests, mostly of metals' grain boundaries, a new search in a cell of about twice the area changed the easiest direction's value by 0.15 eV on average (8% of the mean value), and by over 0.1 eV in 7 of 12, and the other direction's by 0.13 eV on average (6% of the mean value), and by over 0.1 eV in 3 of 11. One ordered boundary or interface at 0 K isn't a real one, which is more disordered and has many routes. In MoSi2 and WSi2 a defect's energy can converge slowly with the cell's size. So a weak binding's sign may differ at a lower coverage. ", "lab_check": "Too few measurements could be compared to pass or fail our migration barriers in conducting compounds. The mean error of r²SCAN was 1.56 eV for 3 loosely measured activation energies of guests in films of TiN (205% of their size, with all of ours too high). Such measurements disagree widely, and a film may have open gaps between its grains.", "clean_boundary": {"method": "r²SCAN", "crystal": "C11b", "disorientation_deg": 78.4, "energy_J_m2": 0.788, "excess_volume_A": -0.0, "work_of_separation_J_m2": 4.03, "roomiest_hole_radius_A": 1.75, "roomiest_hole_radius_in_the_bulk_A": 1.73, "repeat_in_coincidence_cells": 1, "found_by": "A search of 3,470 trials on interatomic potentials, ranked by the learned PET-MAD, varied the grains' slide, the boundary's number of atoms and its repeat, at the crystal's composition. r²SCAN relaxed the lowest candidates, and this is the lowest of those that ended soundly, or the simplest that ties with it."}, "in_the_perfect_crystal": [{"defect": "B in place of Si, with one Si vacancy", "searched": {"PET-MAD": {"starts": 42, "forms": 14, "paths": 50}, "r²SCAN": {"forms": 12, "paths": 2, "further_tops_looked_at": 2}}, "forms": [{"form": "A", "B": {"neighbours_A": {"Mo": [2.38, 2.51, 2.51, 2.57, 2.77], "Si": [2.41, 2.56, 2.61, 2.61, 2.66]}, "next_atom_beyond_those_A": 3.16, "Voronoi_volume_A3": 12.6, "from_the_nearest_Si_site_A": 0.15, "Bader_charge_e": -0.57}, "emptiest_Si_site_before_it_was_emptied": {"neighbours_A": {"Si": [2.58, 2.63, 2.63, 2.63, 2.63, 3.2, 3.2, 3.2, 3.2], "Mo": [2.6, 2.6, 2.6, 2.6, 2.62]}, "next_atom_beyond_those_A": 4.11, "Voronoi_volume_A3": 13.4}, "nearest_atom_to_that_site_now_A": 2.47, "B_to_that_A": 5.08, "over_the_lowest_form_eV": {"r²SCAN": 0.0}}, {"form": "B", "B": {"neighbours_A": {"Si": [2.4, 2.61, 2.61, 2.62, 2.62], "Mo": [2.5, 2.51, 2.51, 2.51, 2.76]}, "next_atom_beyond_those_A": 3.19, "Voronoi_volume_A3": 12.6, "from_the_nearest_Si_site_A": 0.14, "Bader_charge_e": -0.56}, "emptiest_Si_site_before_it_was_emptied": {"neighbours_A": {"Si": [2.58, 2.63, 2.63, 2.63, 2.63, 3.2, 3.2, 3.2, 3.2], "Mo": [2.6, 2.6, 2.6, 2.6, 2.62]}, "next_atom_beyond_those_A": 4.11, "Voronoi_volume_A3": 13.4}, "nearest_atom_to_that_site_now_A": 2.46, "B_to_that_A": 6.31, "over_the_lowest_form_eV": {"r²SCAN": 0.04}}, {"form": "C", "B": {"neighbours_A": {"Mo": [2.37, 2.52, 2.52, 2.7, 2.76], "Si": [2.43, 2.44, 2.53, 2.54]}, "next_atom_beyond_those_A": 3.08, "Voronoi_volume_A3": 13.5, "from_the_nearest_Si_site_A": 0.21, "Bader_charge_e": -0.6}, "emptiest_Si_site_before_it_was_emptied": {"neighbours_A": {"Si": [2.58, 2.63, 2.63, 2.63, 2.63, 3.2, 3.2, 3.2, 3.2], "Mo": [2.6, 2.6, 2.6, 2.6, 2.62]}, "next_atom_beyond_those_A": 4.11, "Voronoi_volume_A3": 13.4}, "nearest_atom_to_that_site_now_A": 2.47, "B_to_that_A": 2.84, "over_the_lowest_form_eV": {"r²SCAN": 0.08}}, {"form": "D", "B": {"neighbours_A": {"Si": [2.46, 2.59, 2.59, 2.59, 2.59, 3.19, 3.19, 3.19, 3.19], "Mo": [2.55, 2.55, 2.55, 2.55, 2.58]}, "next_atom_beyond_those_A": 4.06, "Voronoi_volume_A3": 12.7, "from_the_nearest_Si_site_A": 0.07, "Bader_charge_e": -0.53}, "emptiest_Si_site_before_it_was_emptied": {"neighbours_A": {"Si": [2.58, 2.63, 2.63, 2.63, 2.63, 3.2, 3.2, 3.2, 3.2], "Mo": [2.6, 2.6, 2.6, 2.6, 2.62]}, "next_atom_beyond_those_A": 4.11, "Voronoi_volume_A3": 13.4}, "nearest_atom_to_that_site_now_A": 2.47, "B_to_that_A": 5.31, "over_the_lowest_form_eV": {"r²SCAN": 0.09}}, {"form": "E", "B": {"neighbours_A": {"Si": [2.39, 2.46, 2.46, 2.7, 2.7], "Mo": [2.44, 2.44, 2.62, 2.62, 2.77]}, "next_atom_beyond_those_A": 3.2, "Voronoi_volume_A3": 12.7, "from_the_nearest_Si_site_A": 0.2, "Bader_charge_e": -0.61}, "emptiest_Si_site_before_it_was_emptied": {"neighbours_A": {"Si": [2.58, 2.63, 2.63, 2.63, 2.63, 3.2, 3.2, 3.2, 3.2], "Mo": [2.6, 2.6, 2.6, 2.6, 2.62]}, "next_atom_beyond_those_A": 4.11, "Voronoi_volume_A3": 13.4}, "nearest_atom_to_that_site_now_A": 2.46, "B_to_that_A": 3.06, "over_the_lowest_form_eV": {"r²SCAN": 0.1}}, {"form": "F", "B": {"neighbours_A": {"Si": [1.94, 1.94]}, "next_atom_beyond_those_A": 2.35, "Voronoi_volume_A3": 14.6, "from_the_nearest_Si_site_A": 1.64, "Bader_charge_e": -1.54}, "emptiest_Si_site_before_it_was_emptied": {"neighbours_A": {"Si": [2.58, 2.63, 2.63, 2.63, 2.63, 3.2, 3.2, 3.2, 3.2], "Mo": [2.6, 2.6, 2.6, 2.6, 2.62]}, "next_atom_beyond_those_A": 4.11, "Voronoi_volume_A3": 13.4}, "nearest_atom_to_that_site_now_A": 1.68, "B_to_that_A": 1.68, "over_the_lowest_form_eV": {"r²SCAN": 0.24}}], "main_hops": [{"hop": 1, "between_forms": ["E", "F"], "atoms_that_move_A": [["B", 1.59]], "B_at_the_top": {"neighbours_A": {"Si": [1.98, 1.98], "Mo": [2.34, 2.34, 2.52]}, "next_atom_beyond_those_A": 2.99, "Voronoi_volume_A3": 14.4, "Bader_charge_e": -1.37}, "top_over_its_two_ends_eV": {"r²SCAN": [0.14, 0.0]}, "top_over_the_lowest_form_eV": {"r²SCAN": 0.24}}, {"hop": 2, "between_forms": ["C", "E"], "atoms_that_move_A": [["Si", 2.44]], "Si_at_the_top": {"neighbours_A": {"Mo": [2.36, 2.45, 2.69], "Si": [2.39, 2.73, 2.86], "B": [2.6]}, "next_atom_beyond_those_A": 3.0, "Voronoi_volume_A3": 16.2, "Bader_charge_e": 0.07}, "top_over_its_two_ends_eV": {"r²SCAN": [0.54, 0.52]}, "top_over_the_lowest_form_eV": {"r²SCAN": 0.61}}], "lowest_route_in_any_direction": {"hops_in_a_repeat": 6, "repeat_A": 3.2, "highest_hop": 2, "migration_barrier_eV": {"r²SCAN": 0.61, "PBEsol": 0.61, "RPBE": 0.55}}}], "at_the_boundary": [{"defect": "B in place of Si, with one Si vacancy", "searched": {"PET-MAD": {"starts": 174, "forms": 178, "paths": 637}, "r²SCAN": {"forms": 31, "paths": 26, "further_tops_looked_at": 18}}, "forms": [{"form": "A", "B": {"height_A": 0.0, "neighbours_A": {"Mo": [2.32, 2.46, 2.51, 2.51, 2.57, 2.58], "Si": [2.35, 2.36]}, "next_atom_beyond_those_A": 2.88, "Voronoi_volume_A3": 12.5, "from_the_nearest_Si_site_A": 0.26, "Bader_charge_e": -0.75}, "emptiest_Si_site_before_it_was_emptied": {"height_A": 0.0, "neighbours_A": {"Si": [2.57, 2.57, 2.69, 2.69, 3.2, 3.2, 3.24, 3.24], "Mo": [2.57, 2.57, 2.58, 2.58, 2.66, 2.66]}, "next_atom_beyond_those_A": 4.03, "Voronoi_volume_A3": 13.4}, "nearest_atom_to_that_site_now_A": 2.43, "B_to_that_A": 3.12, "over_the_lowest_form_eV": {"r²SCAN": 0.0}}, {"form": "B", "B": {"height_A": 0.0, "neighbours_A": {"Si": [2.0], "Mo": [2.08, 2.08, 2.2]}, "next_atom_beyond_those_A": 3.05, "Voronoi_volume_A3": 14.7, "from_the_nearest_Si_site_A": 1.59, "Bader_charge_e": -0.9}, "emptiest_Si_site_before_it_was_emptied": {"height_A": 0.0, "neighbours_A": {"Si": [2.57, 2.57, 2.69, 2.69, 3.2, 3.2, 3.24, 3.24], "Mo": [2.57, 2.57, 2.58, 2.58, 2.66, 2.66]}, "next_atom_beyond_those_A": 4.03, "Voronoi_volume_A3": 13.4}, "nearest_atom_to_that_site_now_A": 1.64, "B_to_that_A": 1.64, "over_the_lowest_form_eV": {"r²SCAN": 0.12}}, {"form": "C", "B": {"height_A": 0.0, "neighbours_A": {"Si": [2.37, 2.37], "Mo": [2.37, 2.44, 2.51, 2.52, 2.52, 2.54]}, "next_atom_beyond_those_A": 2.98, "Voronoi_volume_A3": 13.0, "from_the_nearest_Si_site_A": 0.24, "Bader_charge_e": -0.71}, "emptiest_Si_site_before_it_was_emptied": {"height_A": 0.0, "neighbours_A": {"Mo": [2.58, 2.58, 2.64, 2.64], "Si": [2.58, 2.58, 2.63, 2.63, 2.69, 2.69, 3.17, 3.17, 3.2, 3.2]}, "next_atom_beyond_those_A": 4.03, "Voronoi_volume_A3": 13.5}, "nearest_atom_to_that_site_now_A": 2.44, "B_to_that_A": 2.85, "over_the_lowest_form_eV": {"r²SCAN": 0.43}}, {"form": "D", "B": {"height_A": 1.91, "neighbours_A": {"Si": [2.34, 2.57, 2.59, 2.6, 2.61], "Mo": [2.5, 2.51, 2.52, 2.52, 2.76]}, "next_atom_beyond_those_A": 3.14, "Voronoi_volume_A3": 12.4, "from_the_nearest_Si_site_A": 0.16, "Bader_charge_e": -0.57}, "emptiest_Si_site_before_it_was_emptied": {"height_A": 0.0, "neighbours_A": {"Si": [2.57, 2.57, 2.69, 2.69, 3.2, 3.2, 3.24, 3.24], "Mo": [2.57, 2.57, 2.58, 2.58, 2.66, 2.66]}, "next_atom_beyond_those_A": 4.03, "Voronoi_volume_A3": 13.4}, "nearest_atom_to_that_site_now_A": 2.42, "B_to_that_A": 4.02, "over_the_lowest_form_eV": {"r²SCAN": 0.61}}, {"form": "E", "B": {"height_A": 0.02, "neighbours_A": {"Mo": [2.34, 2.39, 2.47, 2.54, 2.54, 2.59], "Si": [2.35, 2.35]}, "next_atom_beyond_those_A": 2.95, "Voronoi_volume_A3": 12.4, "from_the_nearest_Si_site_A": 0.26, "Bader_charge_e": -0.73}, "emptiest_Si_site_before_it_was_emptied": {"height_A": 2.02, "neighbours_A": {"Si": [2.58, 2.59, 2.62, 2.63, 2.63, 3.2, 3.2, 3.2, 3.24], "Mo": [2.59, 2.61, 2.61, 2.61, 2.63]}, "next_atom_beyond_those_A": 4.04, "Voronoi_volume_A3": 13.3}, "nearest_atom_to_that_site_now_A": 2.41, "B_to_that_A": 4.74, "over_the_lowest_form_eV": {"r²SCAN": 0.82}}, {"form": "F", "B": {"height_A": 2.37, "neighbours_A": {"Si": [2.04, 2.05]}, "next_atom_beyond_those_A": 2.37, "Voronoi_volume_A3": 14.7, "from_the_nearest_Si_site_A": 1.53, "Bader_charge_e": -1.13}, "emptiest_Si_site_before_it_was_emptied": {"height_A": 2.02, "neighbours_A": {"Si": [2.57, 2.62, 2.62, 2.62, 2.63, 3.17, 3.19, 3.2, 3.2], "Mo": [2.59, 2.59, 2.62, 2.63, 2.63]}, "next_atom_beyond_those_A": 4.04, "Voronoi_volume_A3": 13.3}, "nearest_atom_to_that_site_now_A": 1.56, "B_to_that_A": 1.56, "over_the_lowest_form_eV": {"r²SCAN": 1.59}}, {"form": "G", "B": {"height_A": 1.86, "neighbours_A": {"Mo": [2.37, 2.48, 2.59, 2.64, 2.73], "Si": [2.38, 2.5, 2.54, 2.62, 2.68]}, "next_atom_beyond_those_A": 3.05, "Voronoi_volume_A3": 12.5, "from_the_nearest_Si_site_A": 0.16, "Bader_charge_e": -0.54}, "emptiest_Si_site_before_it_was_emptied": {"height_A": 2.02, "neighbours_A": {"Si": [2.57, 2.62, 2.62, 2.62, 2.63, 3.17, 3.19, 3.2, 3.2], "Mo": [2.59, 2.59, 2.62, 2.63, 2.63]}, "next_atom_beyond_those_A": 4.04, "Voronoi_volume_A3": 13.3}, "nearest_atom_to_that_site_now_A": 2.41, "B_to_that_A": 4.99, "over_the_lowest_form_eV": {"r²SCAN": 1.75}}, {"form": "H", "B": {"height_A": 1.98, "neighbours_A": {"Si": [2.4, 2.49, 2.51, 2.52], "Mo": [2.42, 2.52, 2.52, 2.66, 2.77]}, "next_atom_beyond_those_A": 3.09, "Voronoi_volume_A3": 13.4, "from_the_nearest_Si_site_A": 0.15, "Bader_charge_e": -0.57}, "emptiest_Si_site_before_it_was_emptied": {"height_A": 2.02, "neighbours_A": {"Si": [2.58, 2.59, 2.62, 2.63, 2.63, 3.2, 3.2, 3.2, 3.24], "Mo": [2.59, 2.61, 2.61, 2.61, 2.63]}, "next_atom_beyond_those_A": 4.04, "Voronoi_volume_A3": 13.3}, "nearest_atom_to_that_site_now_A": 2.41, "B_to_that_A": 2.76, "over_the_lowest_form_eV": {"r²SCAN": 1.91}}], "main_hops": [{"hop": 1, "between_forms": ["A", "B"], "atoms_that_move_A": [["B", 1.55]], "B_at_the_top": {"height_A": 0.0, "neighbours_A": {"Si": [2.21], "Mo": [2.23, 2.24, 2.25]}, "next_atom_beyond_those_A": 2.63, "Voronoi_volume_A3": 13.4, "Bader_charge_e": -0.63}, "top_over_its_two_ends_eV": {"r²SCAN": [0.2, 0.08]}, "top_over_the_lowest_form_eV": {"r²SCAN": 0.2}}, {"hop": 2, "between_forms": ["E", "one that isn't listed"], "atoms_that_move_A": [["Si", 2.31]], "Si_at_the_top": {"height_A": 0.83, "neighbours_A": {"Mo": [2.36, 2.41], "Si": [2.4, 2.47]}, "next_atom_beyond_those_A": 2.74, "Voronoi_volume_A3": 16.3, "Bader_charge_e": 0.03}, "top_over_the_lowest_form_eV": {"r²SCAN": 1.16}}, {"hop": 3, "between_forms": ["E", "C"], "atoms_that_move_A": [["Si", 2.29]], "Si_at_the_top": {"height_A": 1.09, "neighbours_A": {"Mo": [2.36, 2.37], "Si": [2.41, 2.42]}, "next_atom_beyond_those_A": 2.77, "Voronoi_volume_A3": 16.4, "Bader_charge_e": 0.04}, "top_over_its_two_ends_eV": {"r²SCAN": [0.45, 0.85]}, "top_over_the_lowest_form_eV": {"r²SCAN": 1.27}}, {"hop": 4, "between_forms": ["H", "F"], "atoms_that_move_A": [["B", 1.67]], "B_at_the_top": {"height_A": 1.98, "neighbours_A": {"Mo": [2.33, 2.54, 2.58, 2.81], "Si": [2.34, 2.55, 2.63, 2.74, 2.84, 2.87]}, "next_atom_beyond_those_A": 3.09, "Voronoi_volume_A3": 14.4, "Bader_charge_e": -0.46}, "top_over_its_two_ends_eV": {"r²SCAN": [0.21, 0.52]}, "top_over_the_lowest_form_eV": {"r²SCAN": 2.12}}, {"hop": 5, "between_forms": ["D", "G"], "atoms_that_move_A": [["Si", 2.26]], "Si_at_the_top": {"height_A": 0.82, "neighbours_A": {"Mo": [2.36, 2.36, 2.38, 2.39]}, "next_atom_beyond_those_A": 2.94, "Voronoi_volume_A3": 17.0, "Bader_charge_e": 0.05}, "top_over_its_two_ends_eV": {"r²SCAN": [1.83, 0.69]}, "top_over_the_lowest_form_eV": {"r²SCAN": 2.44}}], "lowest_route_along_[010]": {"hops_in_a_repeat": 10, "repeat_A": {"[010]": 3.2, "[-301]": 0.0}, "highest_hop": 3, "migration_barrier_eV": {"r²SCAN": 1.27, "PBEsol": 1.21, "RPBE": 1.18}}, "lowest_route_along_[-301]": {"hops_in_a_repeat": 19, "repeat_A": {"[010]": 1.6, "[-301]": 6.19}, "highest_hop": 5, "migration_barrier_eV": {"r²SCAN": 2.44, "PBEsol": 2.16, "RPBE": 2.12}}}], "result": {"in the perfect crystal": {"migration_barrier_eV": {"r²SCAN": 0.61, "PBEsol": 0.61, "RPBE": 0.55}}, "along [010]": {"migration_barrier_eV": {"r²SCAN": 1.27, "PBEsol": 1.21, "RPBE": 1.18}}, "along [-301]": {"migration_barrier_eV": {"r²SCAN": 2.44, "PBEsol": 2.16, "RPBE": 2.12}}, "segregation_energy_eV_negative_if_bound": {"r²SCAN": -2.27, "PBEsol": -2.03, "RPBE": -1.98}, "easiest_top_over_the_lowest_state_in_the_perfect_crystal_eV": {"r²SCAN": -0.99, "PBEsol": -0.82, "RPBE": -0.79}, "easiest_direction_less_the_perfect_crystal_eV": {"r²SCAN": 0.66, "PBEsol": 0.6, "RPBE": 0.63}, "agreement": "The methods agree on the sign. In r²SCAN, PBEsol and RPBE the migration barrier is higher along the boundary. They span 0.06 eV, or 9% of the largest.", "with_the_segregation_energy_counted": {"about": "That difference plus the segregation energy is the change in the activation energy of the flux that this defect carries, while it's dilute and in equilibrium with the perfect crystal. A strongly bound one soon fills its sites, and then gains less. Another defect may carry more.", "easiest_direction_less_the_perfect_crystal_eV": {"r²SCAN": -1.61, "PBEsol": -1.43, "RPBE": -1.34}, "agreement": "The methods agree on the sign. In r²SCAN, PBEsol and RPBE that flux has a lower activation energy along the boundary. They span 0.27 eV, or 17% of the largest."}, "log10_rates": {"about": "The common logarithm of (kT/h) exp(−E/kT), per second, with that migration barrier as E. The prefactor is assumed, and entropies and correlation are left out, so it may be off by a few powers of ten. It's for a defect that is already there.", "at_100_C": {"easiest direction": {"r²SCAN": -4.3, "PBEsol": -3.5, "RPBE": -3.0, "spread": 1.3}, "perfect crystal": {"r²SCAN": 4.7, "PBEsol": 4.7, "RPBE": 5.5, "spread": 0.8}}, "at_400_C": {"easiest direction": {"r²SCAN": 3.6, "PBEsol": 4.1, "RPBE": 4.3, "spread": 0.7}, "perfect crystal": {"r²SCAN": 8.6, "PBEsol": 8.6, "RPBE": 9.0, "spread": 0.4}}}}, "structures": {"of": "B in place of Si, with one Si vacancy, at the boundary, relaxed in r²SCAN", "cell_A": [[8.0044, 6.1925, 0.0], [-8.0044, 6.1925, 0.0], [0.0, 0.0, 24.2458]], "boundary_at_z_A": 12.12, "symbols": "Mo Mo Mo Mo Mo Si Si Si Si Si Si Si Si Si Si Mo Mo Mo Mo Mo Mo Mo Mo Mo Mo Mo Mo Mo Mo Mo Mo Mo Mo Mo Mo Mo Mo Mo Mo Mo Mo Mo Mo Mo Mo Mo Mo Mo Mo Mo Mo Mo Mo Mo Mo Mo Mo Mo Mo Mo Mo Mo Mo Mo Mo Mo Mo Mo Mo Mo Si Si Si Si Si Si Si Si Si Si Si Si Si Si Si Si Si Si Si Si Si Si Si Si Si Si Si Si Si Si Si Si Si Si Si Si Si Si Si Si Si Si Si Si Si Si Si Si Si Si Si Si Si Si Si Si Si Si Si Si Si Si Si Si Si Si Si Si Si Si Si Si Si Si Si Si Si Si Si Si Si Si Si Si Si Si Si Si Si Si Si Si Si Si Si Si Si Si Si Si Si Si Si Si Si Si Si Si B", "lowest_form_A": [[-2.4, 10.54, 0.0], [0.8, 10.54, 0.0], [2.4, 4.34, 0.0], [4.0, 10.54, 0.0], [7.2, 10.54, 0.0], [-2.4, 6.36, 0.0], [-4.0, 8.53, 0.0], [0.8, 6.36, 0.0], [-0.8, 8.53, 0.0], [2.4, 0.17, 0.0], [0.8, 2.33, 0.0], [4.0, 6.36, 0.0], [2.4, 8.53, 0.0], [7.2, 6.36, 0.0], [5.6, 8.53, 0.0], [-2.36, 8.05, 2.03], [-0.78, 11.77, 4.06], [-3.98, 9.3, 6.09], [-3.99, 6.82, 8.11], [-2.37, 10.53, 10.3], [-2.41, 8.04, 12.12], [-2.38, 10.53, 13.94], [-4.02, 6.83, 16.14], [-0.82, 9.29, 18.14], [-0.82, 11.77, 20.19], [-2.44, 8.06, 22.21], [0.84, 8.05, 2.03], [2.42, 11.77, 4.06], [-0.79, 9.29, 6.1], [-0.79, 6.82, 8.1], [0.76, 10.53, 10.22], [0.77, 8.02, 12.12], [0.75, 10.53, 14.03], [-0.82, 6.82, 16.14], [2.38, 9.29, 18.16], [2.38, 11.77, 20.19], [0.76, 8.05, 22.22], [2.44, 1.86, 2.03], [4.02, 5.58, 4.06], [0.82, 3.1, 6.08], [0.81, 0.61, 8.11], [2.41, 4.34, 10.11], [2.39, 1.88, 12.12], [2.39, 4.34, 14.13], [0.79, 0.61, 16.13], [3.99, 3.1, 18.15], [3.99, 5.58, 20.19], [2.36, 1.86, 22.22], [4.04, 8.05, 2.03], [5.62, 11.77, 4.06], [2.41, 9.29, 6.09], [2.41, 6.83, 8.11], [4.05, 10.55, 10.08], [4.01, 8.04, 12.12], [4.04, 10.55, 14.16], [2.39, 6.82, 16.13], [5.59, 9.29, 18.17], [5.58, 11.77, 20.19], [3.96, 8.05, 22.22], [7.24, 8.05, 2.03], [8.82, 11.77, 4.06], [5.62, 9.29, 6.08], [5.62, 6.79, 8.12], [7.22, 10.54, 10.12], [7.21, 8.09, 12.12], [7.2, 10.54, 14.13], [5.6, 6.79, 16.13], [8.79, 9.29, 18.17], [8.79, 11.77, 20.19], [7.16, 8.05, 22.22], [-0.78, 10.11, 2.03], [-2.38, 12.19, 2.03], [-3.98, 7.63, 4.05], [-2.38, 9.72, 4.08], [-2.38, 11.35, 6.08], [-2.39, 7.24, 6.1], [-2.39, 8.87, 8.12], [-0.77, 10.93, 8.2], [-2.39, 6.39, 10.13], [-4.02, 8.46, 10.13], [-2.41, 12.35, 12.12], [-4.03, 8.46, 14.12], [-2.4, 6.4, 14.11], [-0.8, 10.93, 16.05], [-2.41, 8.87, 16.13], [-2.42, 7.24, 18.14], [-2.41, 11.35, 18.16], [-2.42, 9.72, 20.17], [-4.02, 7.63, 20.2], [-2.42, 12.19, 22.22], [-0.82, 10.11, 22.22], [2.42, 10.11, 2.03], [0.82, 12.19, 2.03], [-0.78, 7.63, 4.05], [0.82, 9.72, 4.08], [0.81, 11.34, 6.08], [0.82, 7.24, 6.1], [0.82, 8.87, 8.13], [2.4, 10.93, 8.15], [0.81, 6.42, 10.12], [-0.79, 8.49, 10.17], [0.8, 12.27, 12.12], [-0.8, 8.49, 14.08], [0.8, 6.42, 14.12], [2.38, 10.93, 16.09], [0.8, 8.87, 16.12], [0.79, 7.24, 18.14], [0.78, 11.34, 18.16], [0.78, 9.72, 20.17], [-0.82, 7.63, 20.2], [0.78, 12.19, 22.22], [2.38, 10.11, 22.22], [4.02, 3.92, 2.03], [2.42, 6.0, 2.03], [0.82, 1.44, 4.05], [2.42, 3.53, 4.08], [2.42, 5.16, 6.08], [2.42, 1.04, 6.1], [2.41, 2.67, 8.09], [4.02, 4.76, 8.15], [2.41, 0.14, 10.17], [0.81, 2.28, 10.11], [2.39, 6.07, 12.12], [3.9, 3.86, 12.12], [0.79, 2.28, 14.14], [2.4, 0.15, 14.08], [4.0, 4.76, 16.1], [2.39, 2.67, 16.15], [2.38, 1.04, 18.14], [2.39, 5.16, 18.17], [2.38, 3.53, 20.17], [0.78, 1.44, 20.2], [2.38, 6.0, 22.22], [3.98, 3.92, 22.22], [5.62, 10.11, 2.03], [4.02, 12.19, 2.03], [2.42, 7.63, 4.05], [4.02, 9.72, 4.08], [4.01, 11.34, 6.08], [4.02, 7.24, 6.1], [4.01, 8.87, 8.11], [5.6, 10.95, 8.12], [3.99, 6.42, 10.13], [2.42, 8.55, 10.21], [3.98, 12.22, 12.12], [5.56, 10.07, 12.12], [2.4, 8.55, 14.04], [3.97, 6.42, 14.11], [5.58, 10.95, 16.12], [3.98, 8.87, 16.14], [3.99, 7.24, 18.14], [3.98, 11.34, 18.17], [3.98, 9.72, 20.17], [2.38, 7.63, 20.2], [3.98, 12.19, 22.22], [5.58, 10.11, 22.22], [8.82, 10.11, 2.03], [7.22, 12.19, 2.03], [5.62, 7.63, 4.05], [7.22, 9.72, 4.07], [7.22, 11.35, 6.07], [7.22, 7.23, 6.1], [7.22, 8.87, 8.09], [8.81, 10.96, 8.11], [7.21, 6.4, 10.15], [5.6, 8.49, 10.11], [7.21, 12.24, 12.12], [8.8, 10.08, 12.12], [5.59, 8.49, 14.14], [7.2, 6.4, 14.09], [8.78, 10.96, 16.13], [7.19, 8.87, 16.16], [7.19, 7.23, 18.14], [7.18, 11.35, 18.17], [7.18, 9.72, 20.17], [5.59, 7.63, 20.2], [7.18, 12.19, 22.22], [8.79, 10.11, 22.22], [-0.71, 9.81, 12.12]], "top_of_the_easiest_route_A": [[-2.4, 10.54, 0.0], [0.8, 10.54, 0.0], [2.4, 4.34, 0.0], [4.0, 10.54, 0.0], [7.2, 10.54, 0.0], [-2.4, 6.36, 0.0], [-4.0, 8.53, 0.0], [0.8, 6.36, 0.0], [-0.8, 8.53, 0.0], [2.4, 0.17, 0.0], [0.8, 2.33, 0.0], [4.0, 6.36, 0.0], [2.4, 8.53, 0.0], [7.2, 6.36, 0.0], [5.6, 8.53, 0.0], [-2.36, 8.05, 2.03], [-0.78, 11.77, 4.06], [-3.98, 9.3, 6.08], [-3.95, 6.82, 8.05], [-2.39, 10.51, 10.2], [-2.4, 8.06, 12.13], [-2.4, 10.53, 14.05], [-4.02, 6.82, 16.15], [-0.82, 9.3, 18.15], [-0.82, 11.78, 20.19], [-2.44, 8.06, 22.22], [0.84, 8.05, 2.03], [2.42, 11.77, 4.05], [-0.78, 9.29, 6.09], [-0.78, 6.82, 8.09], [0.74, 10.45, 10.25], [0.79, 8.03, 12.12], [0.76, 10.49, 14.02], [-0.82, 6.82, 16.15], [2.38, 9.3, 18.16], [2.38, 11.78, 20.19], [0.76, 8.06, 22.22], [2.44, 1.86, 2.02], [4.02, 5.58, 4.05], [0.82, 3.1, 6.07], [0.8, 0.61, 8.12], [2.42, 4.36, 10.11], [2.43, 1.98, 12.18], [2.38, 4.37, 14.15], [0.78, 0.62, 16.14], [3.99, 3.11, 18.17], [3.98, 5.58, 20.19], [2.36, 1.86, 22.22], [4.04, 8.05, 2.03], [5.62, 11.77, 4.04], [2.41, 9.3, 6.09], [2.42, 6.82, 8.09], [4.05, 10.49, 10.12], [4.01, 8.05, 12.13], [3.97, 10.54, 14.13], [2.39, 6.82, 16.15], [5.58, 9.3, 18.17], [5.58, 11.78, 20.2], [3.96, 8.06, 22.22], [7.24, 8.05, 2.02], [8.83, 11.77, 4.05], [5.62, 9.28, 6.07], [5.62, 6.8, 8.11], [7.23, 10.56, 10.09], [7.2, 8.12, 12.11], [7.18, 10.56, 14.14], [5.6, 6.81, 16.13], [8.79, 9.3, 18.17], [8.78, 11.78, 20.2], [7.16, 8.06, 22.22], [-0.78, 10.11, 2.03], [-2.38, 12.19, 2.03], [-3.98, 7.63, 4.05], [-2.38, 9.71, 4.08], [-2.38, 11.35, 6.07], [-2.4, 7.23, 6.1], [-2.39, 8.87, 8.11], [-0.78, 10.93, 8.15], [-2.46, 6.4, 10.11], [-4.05, 8.43, 10.12], [-2.33, 12.28, 12.14], [-4.0, 8.49, 14.15], [-2.44, 6.4, 14.1], [-0.81, 10.95, 16.08], [-2.41, 8.88, 16.14], [-2.42, 7.24, 18.15], [-2.41, 11.35, 18.17], [-2.42, 9.72, 20.17], [-4.02, 7.64, 20.2], [-2.42, 12.19, 22.22], [-0.82, 10.11, 22.22], [2.42, 10.11, 2.03], [0.82, 12.19, 2.03], [-0.78, 7.63, 4.05], [0.82, 9.72, 4.08], [0.82, 11.34, 6.1], [0.82, 7.24, 6.1], [0.82, 8.88, 8.11], [2.42, 11.01, 8.22], [0.8, 6.41, 10.11], [-0.83, 8.46, 10.16], [1.37, 12.59, 11.03], [2.46, 10.1, 12.1], [-0.82, 8.49, 14.08], [0.78, 6.41, 14.13], [2.37, 10.95, 16.1], [0.78, 8.88, 16.12], [0.78, 7.24, 18.15], [0.78, 11.35, 18.17], [0.78, 9.72, 20.17], [-0.82, 7.64, 20.2], [0.78, 12.19, 22.22], [2.38, 10.11, 22.22], [4.02, 3.92, 2.03], [2.42, 6.0, 2.03], [0.82, 1.44, 4.05], [2.42, 3.52, 4.07], [2.42, 5.15, 6.07], [2.42, 1.03, 6.11], [2.43, 2.63, 8.11], [4.02, 4.74, 8.13], [0.84, 2.36, 10.08], [2.4, 6.05, 12.12], [3.97, 3.9, 12.12], [0.78, 2.28, 14.11], [2.35, 0.21, 14.09], [4.0, 4.76, 16.11], [2.38, 2.68, 16.16], [2.38, 1.05, 18.15], [2.39, 5.16, 18.18], [2.38, 3.53, 20.18], [0.78, 1.44, 20.2], [2.38, 6.0, 22.22], [3.98, 3.92, 22.22], [5.62, 10.11, 2.03], [4.02, 12.19, 2.03], [2.42, 7.63, 4.05], [4.02, 9.72, 4.07], [4.01, 11.34, 6.08], [4.02, 7.24, 6.09], [4.01, 8.88, 8.09], [5.61, 10.96, 8.1], [4.02, 6.4, 10.12], [2.42, 8.48, 10.12], [3.93, 12.28, 12.05], [5.64, 10.06, 12.12], [2.4, 8.47, 14.11], [4.0, 6.4, 14.12], [5.58, 10.96, 16.14], [3.99, 8.88, 16.15], [3.99, 7.24, 18.15], [3.98, 11.35, 18.17], [3.98, 9.72, 20.17], [2.38, 7.64, 20.2], [3.98, 12.19, 22.22], [5.58, 10.11, 22.22], [8.82, 10.11, 2.03], [7.22, 12.19, 2.03], [5.63, 7.63, 4.05], [7.22, 9.71, 4.07], [7.22, 11.35, 6.06], [7.24, 7.22, 6.12], [7.21, 8.87, 8.08], [8.82, 10.96, 8.1], [7.13, 6.38, 10.15], [5.6, 8.5, 10.1], [7.19, 12.24, 12.11], [8.79, 10.11, 12.13], [5.6, 8.48, 14.13], [7.25, 6.39, 14.06], [8.79, 10.97, 16.14], [7.19, 8.88, 16.16], [7.19, 7.24, 18.15], [7.18, 11.36, 18.18], [7.18, 9.72, 20.18], [5.58, 7.64, 20.2], [7.18, 12.19, 22.22], [8.78, 10.11, 22.22], [-0.81, 9.8, 12.11]]}, "run_times": ["search for forms and paths on the learned potential PET-MAD (179 atoms): 3,614 s on 16 vCPUs (AMD EPYC).", "r²SCAN relaxations of forms, paths and saddles in the DFT code, 19 runs (179 atoms): 12 to 190 s each on one H100.", "force constants on the learned potential PET-MAD, from which DFT's optimiser starts, 14 runs (179 atoms): 47 to 344 s each on 8 vCPUs (AMD EPYC, Intel Xeon).", "search for forms and paths on the learned potential PET-MAD, 16 runs (80 to 179 atoms): 2 to 1,628 s each on 8 vCPUs (AMD EPYC, Intel Xeon).", "r²SCAN single point, with a search for lower electronic states, in the DFT code, 15 runs (179 to 432 atoms): 31 to 69 s each on one H100.", "PBEsol stresses of the perfect crystal, for its lattice, in the DFT code (3 atoms): 20 s on 16 vCPUs (AMD EPYC).", "PBEsol single point, with a search for lower electronic states, in the DFT code, 5 runs (179 to 432 atoms): 17 to 35 s each on one H100.", "RPBE stresses of the perfect crystal, for its lattice, in the DFT code (3 atoms): 19 s on 16 vCPUs (AMD EPYC).", "RPBE single point, with a search for lower electronic states, in the DFT code, 5 runs (179 to 432 atoms): 19 to 45 s each on one H100.", "r²SCAN single point, with a search for lower electronic states, in the DFT code (180 atoms): 566 s on 16 vCPUs (AMD EPYC).", "PBEsol single point, with a search for lower electronic states, in the DFT code (180 atoms): 156 s on 16 vCPUs (AMD EPYC).", "RPBE single point, with a search for lower electronic states, in the DFT code (180 atoms): 185 s on 16 vCPUs (AMD EPYC).", "r²SCAN relaxations of forms, paths and saddles in the DFT code, 5 runs (80 atoms): 239 to 729 s each on 8 vCPUs (AMD EPYC, AMD EPYC 9755).", "r²SCAN single point, with a search for lower electronic states, in the DFT code, 10 runs (80 to 81 atoms): 231 to 466 s each on 8 vCPUs (AMD EPYC, AMD EPYC 9755).", "PBEsol single point, with a search for lower electronic states, in the DFT code, 5 runs (80 to 81 atoms): 78 to 144 s each on 8 vCPUs (AMD EPYC, AMD EPYC 9755, Intel Xeon).", "RPBE single point, with a search for lower electronic states, in the DFT code, 5 runs (80 to 81 atoms): 77 to 296 s each on 8 vCPUs (AMD EPYC, AMD EPYC 9755).", "r²SCAN relaxation (80 atoms): 88 s on 8 vCPUs (AMD EPYC 9755).", "rev-vdW-DF2 stresses of the perfect crystal, for its lattice, in the DFT code (3 atoms): 36 s on 16 vCPUs (Intel Xeon).", "rev-vdW-DF2 single point, with a search for lower electronic states, in the DFT code, 2 runs (80 to 81 atoms): 112 to 154 s each on 8 vCPUs (AMD EPYC, AMD EPYC 9755).", "r²SCAN relaxation (431 atoms): 16 s on one H100.", "rev-vdW-DF2 single point, with a search for lower electronic states, in the DFT code, 2 runs (431 to 432 atoms): 23 to 34 s each on one H100."]}